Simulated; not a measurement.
{"material": "Pnma Nb₂C(100) on P3₂21 SiO₂(10-10)", "family": "metals on semiconductors and insulators", "design": {"substrate": "SiO2", "film": "Nb2C", "fit": 1}, "method": "One abrupt interface between two stoichiometric slabs in vacuum, at 0 K, with the film strained to the substrate. Indices are on the axes of each space group's standard setting. Each crystal was relaxed beforehand in r²SCAN+rVV10 in VASP. The learned potential PET-MAD ranked its faces and endings, and with D3 chose the arrangement, and but for magnetic metals and some other magnets set the film's thinning and inner displacements and each slab's far face, which DFT holds as they are. r²SCAN+rVV10 in our DFT code (PAW, 480 eV, dipole correction) relaxed up to 6 Å on each side of the interface, and the same atoms of each slab alone, for up to three pairs of endings. The values are those of the pair with the highest work of separation less the cost of its two cuts, which is the potential's less what the bare slabs gain in DFT. That pair's bare substrate is then looked up in a table, made once beforehand, of the slabs that this library's calculations relaxed for the same cut of that face. The lowest in the same cell and on the same k-mesh is taken, unless one on another mesh, or in a smaller cell that tiles this one, is clearly lower. Any with more paired anions is passed over. The table's slab is run as it stands, in this cell and on this k-mesh, and here it's 1.45 J/m² lower than the search's own. So the work of separation, the substrate's bare levels and the dipole are that slab's. The bare film is the search's own, and may not be its lowest. The field that carries the joined cell's band edges to the interface is still fitted with the search's own slab. Band edges are those of the unstrained bulk crystals in HSE06, plus any spin–orbit shift, lined up by the atoms' potentials in each slab's middle, and followed to the interface along any field there.", "check_against_measurements": {"summary": "The barriers were compared with published measurements on 249 pairs, whatever face was measured and with a pair's two barriers related by its measured gap, and were 0.45 eV off for electrons and 0.53 for holes (root mean square), with the largest misses on wide gaps. Their differences between two substrates under one metal beat predicting none, though for electrons only narrowly without the gaps of over 5 eV, but those between two metals on one substrate didn't: they were 0.44 eV off against 0.38, though 70% of those measured at 0.2 eV or more had the right sign. The works were compared with those of 62 pairs, mostly from liquid drops on ceramics or glass and then raised by 28% (the median by which the solid metals' calculated surface energies exceed their liquids' measured surface tensions), and were 0.76 J/m² too high on average, most of all on nitrides, SiC and diamond, and their differences were worse than predicting none (1.04 against 0.54 J/m²). The dipole is unchecked. Where two metals' barriers were calculated to differ by 0.65 eV or more, the measured difference was typically a third of that, so a ranking of metals is the calculation's, and may not hold in real contacts. The 25 electron barriers that were calculated at 0.6 eV or less, with 1.5 eV or more for holes, were 0.5 eV too low on average. About a fifth of the library was added after this comparison: most of its magnets, ordered alloys and semimetals, every crystal of over 24 atoms, and those with Pr, Nd or a noble gas. Eleven electron barriers with those metals, seven of them Cr's, were then 0.77 eV off, or 0.43 without Cr on BN, which was 2.2 eV too low. Three more were stopped unfinished.", "properties": {"electron barrier": {"bar": "missed, with an error in a change of substrate of 0.63 eV, against a bar of 0.40 and 1.31 for predicting no change", "least_change_taken_as_resolved": "0.65 eV"}, "hole barrier": {"bar": "missed, with an error in a change of substrate of 0.80 eV, against a bar of 0.40 and 1.71 for predicting no change", "least_change_taken_as_resolved": "0.8 eV"}}, "failed": {"a barrier's change between two metals on one substrate": "an error of 0.44 eV, against a bar of 0.40 and 0.38 for predicting no change", "work of separation": "an error in a change of 1.04 J/m², against a bar of 0.45 and 0.54 for predicting no change"}}, "known_limit": "Against measurements of liquid metals on crystals with a gap, this method's works of separation did worse than predicting no change. They are those of ideal, clean faces, and can be many times the measured ones, above all on diamond, SiC and nitrides.", "warnings": ["Nothing tests how far the two crystals would react in time, or whether this interface could be grown. Other faces, endings or oxygen contents can give very different values."], "caution": "Some of these results are doubtful; see the notes after them.", "substrate": {"formula": "SiO2", "space_group": "P3_221", "lattice_lengths_A": [4.874, 4.874, 5.383], "face": "(10-10)", "cells_in_the_ending": 1, "outer_planes_before_relaxing": "O, Si at 0.6 Å, O at 1.1 Å, O at 1.7 Å", "on_the_relaxed_bare_face": "each element's outermost atom lies at a depth of 0.0 Å for O and 0.8 Å for Si", "hse06_gap_eV": 7.86, "r2scan_rvv10_gap_without_spin_orbit_coupling_eV": 6.59, "spin_orbit_coupling_included": false, "bare_ionisation_energy_eV": 9.51, "bare_electron_affinity_eV": 1.65}, "film": {"formula": "Nb2C", "space_group": "Pnma", "lattice_lengths_A": [10.951, 3.088, 4.964], "face": "(100)", "cells_in_the_ending": 1, "outer_planes_before_relaxing": "Nb, C at 0.9 Å, Nb at 1.7 Å, Nb at 2.7 Å", "on_the_relaxed_bare_face": "each element's outermost atom lies at a depth of 0.0 Å for Nb and 0.6 Å for C", "note": "The lattice lengths are the unstrained crystal's, and the bare levels the strained film's.", "bare_work_function_eV": 3.22}, "fit": "5 cells of Nb₂C(100) on 3 of SiO₂(10-10), with [001] along [1-210], in 78.7 Å² and 225 atoms; the film is strained by +4.6% and −1.8% in the plane and −1.0% along its normal", "values": {"electron_barrier_eV": 2.05, "hole_barrier_eV": 5.82, "work_of_separation_J_per_m2": 1.96, "shortest_distance_across_A": 1.81, "interface_dipole_eV": -0.47}, "standard_errors": {}, "definitions": {"electron_barrier_eV": "The substrate's conduction edge less the Fermi level.", "hole_barrier_eV": "The Fermi level less the substrate's valence edge.", "work_of_separation_J_per_m2": "The energy to part the interface into two relaxed slabs, with the film still strained.", "shortest_distance_across_A": "The shortest distance between an atom of the substrate and one of the film.", "interface_dipole_eV": "How far joining raises the film's levels against the substrate's, from where a common vacuum level puts them."}, "search": ["the learned potential PET-MAD, with D3's dispersion, relaxed 96 placings of 4 pairs of endings, and has a work of separation of 3.39 J/m² for this one, against its own bare slabs", "SiO₂ ends, before relaxing and in one cell of its face, in O, Si at 0.6 Å, O at 1.1 Å, O at 1.7 Å", "Nb₂C ends, before relaxing and in one cell of its face, in Nb, C at 0.9 Å, Nb at 1.7 Å, Nb at 2.7 Å"], "other_endings": ["with Nb₂C ending in another arrangement of the same planes, the search's own cells rank 0.20 J/m² behind in the same DFT, and that pair was taken no further", "with SiO₂ ending in O, SiO at 0.7 Å, SiO at 1.2 Å, O at 1.9 Å and Nb₂C ending in another arrangement of the same planes, the search's own cells rank 0.20 J/m² behind in the same DFT, and that pair was taken no further"], "bonding": "shortest distance across 1.81 Å (C–Si, the film's atom first); contacts within 1.17 times their covalent radii and 0.7 Å of both atoms' shortest: C–Si 2.5 per nm² at 1.81–1.99 Å, Nb–O 11.4 per nm² at 1.97–2.48 Å, Nb–Si 5.1 per nm² at 2.54–2.79 Å", "structure": {"cell_A": [[4.874, 0.0, 0.0], [0.0, 16.148, 0.0], [0.0, 0.0, 50.4]], "symbols": "O O Si Si O O O Si O O O Si Si O O O Si O O O Si Si O O O Si O O O Si Si O O O Si O O O Si Si O O O Si O O O Si Si O O O Si O O O Si Si O O O Si O O O Si Si O O O Si O O O Si Si O O O Si O O O Si Si O O O Si O O O Si Si O O O Si O O O Si Si O O O Si O O O Si Si O O O Si O O O Si Si O O O Si O O O Si Si O O O Si O Nb C Nb Nb C Nb Nb C Nb Nb C Nb Nb C Nb Nb C Nb Nb C Nb Nb C Nb Nb C Nb Nb C Nb Nb C Nb Nb C Nb Nb C Nb Nb C Nb Nb C Nb Nb C Nb Nb C Nb Nb C Nb Nb C Nb Nb C Nb Nb C Nb Nb C Nb Nb C Nb Nb C Nb Nb C Nb Nb C Nb Nb C Nb Nb C Nb Nb C Nb Nb C Nb", "substrate_atoms": 135, "positions_from_the_learned_potential_A": [[0.98, 3.95, 7.23], [2.75, 0.76, 7.47], [3.84, 1.58, 8.24], [1.47, 15.93, 8.02], [0.41, 1.03, 8.33], [3.56, 2.8, 9.19], [1.97, 4.86, 9.59], [2.64, 3.59, 10.28], [1.63, 2.47, 10.86], [3.57, 4.16, 11.47], [4.53, 1.18, 11.99], [1.13, 1.8, 12.24], [3.57, 0.0, 12.54], [2.09, 0.6, 12.76], [1.11, 2.98, 13.33], [4.11, 4.78, 13.93], [0.17, 3.59, 14.5], [4.11, 2.4, 15.07], [1.11, 4.19, 15.67], [2.09, 1.19, 16.23], [3.57, 1.79, 16.46], [1.13, 0.0, 16.76], [4.53, 0.6, 16.99], [3.54, 2.98, 17.55], [1.67, 4.78, 18.15], [2.61, 3.59, 18.72], [1.67, 2.4, 19.29], [3.54, 4.19, 19.89], [4.53, 1.19, 20.45], [1.13, 1.79, 20.68], [3.57, 0.0, 20.98], [2.09, 0.6, 21.21], [1.11, 2.98, 21.77], [4.09, 4.78, 22.39], [0.21, 3.63, 22.93], [4.23, 2.45, 23.65], [1.19, 4.32, 24.02], [2.32, 1.11, 24.85], [3.7, 1.91, 25.06], [1.23, 0.01, 25.27], [4.75, 0.82, 25.71], [3.61, 3.14, 26.11], [1.51, 4.44, 26.6], [2.63, 3.37, 27.48], [1.86, 1.91, 27.58], [0.98, 9.33, 7.23], [2.75, 6.14, 7.47], [3.84, 6.97, 8.24], [1.47, 5.16, 8.02], [0.41, 6.41, 8.33], [3.56, 8.18, 9.19], [1.97, 10.25, 9.59], [2.64, 8.97, 10.28], [1.63, 7.85, 10.86], [3.57, 9.54, 11.47], [4.53, 6.56, 11.99], [1.13, 7.18, 12.24], [3.57, 5.38, 12.54], [2.09, 5.99, 12.76], [1.11, 8.37, 13.33], [4.11, 10.16, 13.93], [0.17, 8.97, 14.5], [4.11, 7.78, 15.07], [1.11, 9.58, 15.67], [2.09, 6.57, 16.23], [3.57, 7.18, 16.46], [1.13, 5.38, 16.76], [4.53, 5.99, 16.99], [3.54, 8.37, 17.55], [1.67, 10.16, 18.15], [2.61, 8.97, 18.72], [1.67, 7.78, 19.29], [3.54, 9.58, 19.89], [4.53, 6.57, 20.45], [1.13, 7.18, 20.68], [3.57, 5.38, 20.98], [2.09, 5.99, 21.21], [1.11, 8.37, 21.77], [4.11, 10.16, 22.4], [0.19, 8.98, 22.93], [4.17, 7.78, 23.57], [1.16, 9.55, 24.09], [2.33, 6.5, 24.94], [3.75, 7.23, 25.02], [1.27, 5.33, 25.25], [4.77, 6.11, 25.6], [3.81, 8.51, 26.06], [1.76, 10.21, 26.58], [2.82, 9.11, 27.25], [1.94, 7.79, 27.58], [0.98, 14.71, 7.23], [2.75, 11.53, 7.47], [3.84, 12.35, 8.24], [1.47, 10.55, 8.02], [0.41, 11.8, 8.33], [3.56, 13.57, 9.19], [1.97, 15.63, 9.59], [2.64, 14.35, 10.28], [1.63, 13.24, 10.86], [3.57, 14.93, 11.47], [4.53, 11.95, 11.99], [1.13, 12.57, 12.24], [3.57, 10.77, 12.54], [2.09, 11.37, 12.76], [1.11, 13.75, 13.33], [4.11, 15.54, 13.93], [0.17, 14.35, 14.5], [4.11, 13.16, 15.07], [1.11, 14.96, 15.67], [2.09, 11.96, 16.23], [3.57, 12.56, 16.46], [1.13, 10.77, 16.76], [4.53, 11.37, 16.99], [3.54, 13.75, 17.55], [1.67, 15.54, 18.15], [2.61, 14.35, 18.72], [1.67, 13.16, 19.29], [3.54, 14.96, 19.89], [4.53, 11.96, 20.45], [1.13, 12.56, 20.68], [3.57, 10.77, 20.98], [2.09, 11.37, 21.21], [1.11, 13.75, 21.77], [4.09, 15.55, 22.39], [0.21, 14.41, 22.93], [4.21, 13.22, 23.6], [1.11, 15.11, 24.07], [2.17, 11.93, 24.58], [3.62, 12.55, 24.92], [1.21, 10.77, 25.13], [4.57, 11.31, 25.41], [3.49, 13.65, 26.12], [1.5, 15.31, 26.63], [2.33, 13.96, 27.28], [1.14, 12.82, 27.11], [2.54, 12.66, 43.17], [1.33, 11.05, 42.61], [0.06, 12.66, 41.72], [2.55, 11.04, 40.65], [3.81, 12.66, 39.82], [0.16, 11.05, 39.0], [2.61, 12.66, 38.0], [3.85, 11.05, 37.14], [0.21, 12.67, 36.27], [2.64, 11.05, 35.28], [1.41, 12.67, 34.41], [0.17, 11.05, 33.55], [2.6, 12.67, 32.57], [1.36, 11.04, 31.74], [0.13, 12.68, 30.91], [2.55, 11.02, 29.88], [3.73, 12.62, 29.04], [0.28, 11.28, 28.3], [2.54, 15.89, 43.17], [1.33, 14.28, 42.61], [0.06, 15.89, 41.72], [2.55, 14.27, 40.65], [3.81, 15.89, 39.82], [0.16, 14.28, 39.0], [2.61, 15.89, 38.0], [3.85, 14.28, 37.14], [0.21, 15.9, 36.27], [2.64, 14.28, 35.28], [1.41, 15.9, 34.41], [0.17, 14.28, 33.55], [2.6, 15.9, 32.55], [1.37, 14.29, 31.75], [0.12, 15.9, 30.89], [2.52, 14.3, 29.85], [3.71, 15.93, 29.02], [4.85, 14.25, 28.3], [2.54, 2.97, 43.17], [1.33, 1.36, 42.61], [0.06, 2.97, 41.72], [2.55, 1.36, 40.65], [3.81, 2.97, 39.82], [0.16, 1.36, 39.0], [2.61, 2.97, 38.0], [3.85, 1.37, 37.14], [0.21, 2.98, 36.27], [2.64, 1.37, 35.28], [1.41, 2.98, 34.41], [0.17, 1.36, 33.55], [2.61, 2.96, 32.56], [1.37, 1.37, 31.72], [0.12, 2.98, 30.88], [2.5, 1.41, 29.81], [3.92, 3.0, 28.93], [0.1, 1.26, 28.32], [2.54, 6.2, 43.17], [1.33, 4.59, 42.61], [0.06, 6.2, 41.72], [2.55, 4.58, 40.65], [3.81, 6.2, 39.82], [0.16, 4.59, 39.0], [2.61, 6.2, 38.0], [3.85, 4.6, 37.14], [0.21, 6.21, 36.27], [2.64, 4.6, 35.28], [1.41, 6.21, 34.41], [0.17, 4.59, 33.55], [2.6, 6.21, 32.58], [1.38, 4.58, 31.76], [0.14, 6.2, 30.96], [2.56, 4.59, 29.9], [3.84, 6.16, 29.07], [0.24, 4.67, 28.37], [2.54, 9.43, 43.17], [1.33, 7.82, 42.61], [0.06, 9.43, 41.72], [2.55, 7.81, 40.65], [3.81, 9.43, 39.82], [0.16, 7.82, 39.0], [2.61, 9.43, 38.0], [3.85, 7.83, 37.14], [0.21, 9.44, 36.27], [2.64, 7.83, 35.28], [1.41, 9.44, 34.41], [0.17, 7.82, 33.55], [2.6, 9.43, 32.55], [1.37, 7.85, 31.73], [0.1, 9.44, 30.79], [2.53, 7.78, 29.87], [3.8, 9.52, 28.74], [0.15, 7.74, 28.42]], "relaxed_positions_A": [[0.98, 3.95, 7.23], [2.75, 0.76, 7.47], [3.84, 1.58, 8.24], [1.47, 15.93, 8.02], [0.41, 1.03, 8.33], [3.56, 2.8, 9.19], [1.97, 4.86, 9.59], [2.64, 3.59, 10.28], [1.63, 2.47, 10.86], [3.57, 4.16, 11.47], [4.53, 1.18, 11.99], [1.13, 1.8, 12.24], [3.57, 0.0, 12.54], [2.09, 0.6, 12.76], [1.11, 2.98, 13.33], [4.11, 4.78, 13.93], [0.17, 3.59, 14.5], [4.11, 2.4, 15.07], [1.11, 4.19, 15.67], [2.09, 1.19, 16.23], [3.57, 1.79, 16.46], [1.13, 0.0, 16.76], [4.53, 0.6, 16.99], [3.54, 2.98, 17.55], [1.67, 4.78, 18.15], [2.61, 3.59, 18.72], [1.67, 2.4, 19.29], [3.54, 4.19, 19.89], [4.53, 1.19, 20.45], [1.13, 1.79, 20.68], [3.57, 0.0, 20.98], [2.09, 0.6, 21.21], [1.11, 2.98, 21.77], [4.09, 4.77, 22.37], [0.22, 3.63, 22.95], [4.23, 2.46, 23.66], [1.22, 4.35, 23.98], [2.32, 1.1, 24.81], [3.69, 1.91, 25.08], [1.24, 0.01, 25.29], [4.74, 0.8, 25.67], [3.6, 3.14, 26.13], [1.48, 4.45, 26.56], [2.64, 3.37, 27.52], [1.89, 1.88, 27.53], [0.98, 9.33, 7.23], [2.75, 6.14, 7.47], [3.84, 6.97, 8.24], [1.47, 5.16, 8.02], [0.41, 6.41, 8.33], [3.56, 8.18, 9.19], [1.97, 10.25, 9.59], [2.64, 8.97, 10.28], [1.63, 7.85, 10.86], [3.57, 9.54, 11.47], [4.53, 6.56, 11.99], [1.13, 7.18, 12.24], [3.57, 5.38, 12.54], [2.09, 5.99, 12.76], [1.11, 8.37, 13.33], [4.11, 10.16, 13.93], [0.17, 8.97, 14.5], [4.11, 7.78, 15.07], [1.11, 9.58, 15.67], [2.09, 6.57, 16.23], [3.57, 7.18, 16.46], [1.13, 5.38, 16.76], [4.53, 5.99, 16.99], [3.54, 8.37, 17.55], [1.67, 10.16, 18.15], [2.61, 8.97, 18.72], [1.67, 7.78, 19.29], [3.54, 9.58, 19.89], [4.53, 6.57, 20.45], [1.13, 7.18, 20.68], [3.57, 5.38, 20.98], [2.09, 5.99, 21.21], [1.11, 8.37, 21.77], [4.12, 10.16, 22.38], [0.18, 8.97, 22.94], [4.13, 7.79, 23.56], [1.16, 9.55, 24.09], [2.26, 6.56, 24.92], [3.71, 7.25, 25.02], [1.24, 5.35, 25.24], [4.7, 6.08, 25.53], [3.79, 8.52, 26.06], [1.73, 10.17, 26.59], [2.83, 9.1, 27.3], [1.96, 7.75, 27.61], [0.98, 14.71, 7.23], [2.75, 11.53, 7.47], [3.84, 12.35, 8.24], [1.47, 10.55, 8.02], [0.41, 11.8, 8.33], [3.56, 13.57, 9.19], [1.97, 15.63, 9.59], [2.64, 14.35, 10.28], [1.63, 13.24, 10.86], [3.57, 14.93, 11.47], [4.53, 11.95, 11.99], [1.13, 12.57, 12.24], [3.57, 10.77, 12.54], [2.09, 11.37, 12.76], [1.11, 13.75, 13.33], [4.11, 15.54, 13.93], [0.17, 14.35, 14.5], [4.11, 13.16, 15.07], [1.11, 14.96, 15.67], [2.09, 11.96, 16.23], [3.57, 12.56, 16.46], [1.13, 10.77, 16.76], [4.53, 11.37, 16.99], [3.54, 13.75, 17.55], [1.67, 15.54, 18.15], [2.61, 14.35, 18.72], [1.67, 13.16, 19.29], [3.54, 14.96, 19.89], [4.53, 11.96, 20.45], [1.13, 12.56, 20.68], [3.57, 10.77, 20.98], [2.09, 11.37, 21.21], [1.11, 13.75, 21.77], [4.1, 15.54, 22.37], [0.21, 14.4, 22.95], [4.2, 13.2, 23.57], [1.11, 15.09, 24.08], [2.19, 11.9, 24.58], [3.63, 12.54, 24.92], [1.21, 10.75, 25.15], [4.58, 11.32, 25.41], [3.5, 13.68, 26.07], [1.53, 15.32, 26.65], [2.39, 13.96, 27.29], [1.19, 12.82, 27.08], [2.59, 12.66, 43.2], [1.38, 11.05, 42.64], [0.12, 12.66, 41.75], [2.61, 11.04, 40.69], [3.86, 12.66, 39.85], [0.21, 11.05, 39.03], [2.67, 12.66, 38.04], [3.9, 11.05, 37.17], [0.26, 12.67, 36.3], [2.69, 11.05, 35.31], [1.46, 12.67, 34.45], [0.23, 11.05, 33.58], [2.64, 12.67, 32.62], [1.4, 11.05, 31.74], [0.18, 12.68, 30.89], [2.6, 11.07, 29.86], [3.76, 12.66, 29.01], [0.34, 11.31, 28.27], [2.59, 15.89, 43.2], [1.38, 14.28, 42.64], [0.12, 15.89, 41.75], [2.61, 14.27, 40.69], [3.86, 15.89, 39.85], [0.21, 14.28, 39.03], [2.67, 15.89, 38.04], [3.9, 14.28, 37.17], [0.26, 15.9, 36.3], [2.69, 14.28, 35.31], [1.46, 15.9, 34.45], [0.23, 14.28, 33.58], [2.64, 15.9, 32.61], [1.4, 14.29, 31.77], [0.17, 15.91, 30.9], [2.61, 14.3, 29.88], [3.74, 15.93, 29.0], [4.96, 14.27, 28.32], [2.59, 2.97, 43.2], [1.38, 1.36, 42.64], [0.12, 2.97, 41.75], [2.61, 1.35, 40.69], [3.86, 2.97, 39.85], [0.21, 1.36, 39.03], [2.67, 2.97, 38.04], [3.9, 1.37, 37.17], [0.26, 2.98, 36.3], [2.69, 1.36, 35.31], [1.46, 2.98, 34.45], [0.23, 1.36, 33.58], [2.64, 2.98, 32.62], [1.42, 1.36, 31.76], [0.16, 2.96, 30.9], [2.57, 1.41, 29.87], [3.94, 2.97, 28.98], [0.17, 1.28, 28.37], [2.59, 6.2, 43.2], [1.38, 4.59, 42.64], [0.12, 6.2, 41.75], [2.61, 4.58, 40.69], [3.86, 6.2, 39.85], [0.21, 4.59, 39.03], [2.67, 6.2, 38.04], [3.9, 4.59, 37.17], [0.26, 6.21, 36.3], [2.69, 4.59, 35.31], [1.46, 6.21, 34.45], [0.23, 4.59, 33.58], [2.65, 6.2, 32.63], [1.42, 4.58, 31.77], [0.19, 6.2, 30.94], [2.6, 4.58, 29.88], [3.88, 6.15, 29.06], [0.25, 4.64, 28.32], [2.59, 9.43, 43.2], [1.38, 7.82, 42.64], [0.12, 9.43, 41.75], [2.61, 7.81, 40.69], [3.86, 9.43, 39.85], [0.21, 7.82, 39.03], [2.67, 9.43, 38.04], [3.9, 7.82, 37.17], [0.26, 9.44, 36.3], [2.69, 7.82, 35.31], [1.46, 9.44, 34.45], [0.23, 7.82, 33.58], [2.62, 9.45, 32.59], [1.41, 7.83, 31.76], [0.14, 9.42, 30.8], [2.6, 7.74, 29.94], [3.82, 9.51, 28.76], [0.18, 7.77, 28.45]], "largest_force_eV_per_A": 0.057}, "notes_on_the_results": {"warnings": ["Alone, the slab of SiO₂ has rearranged, moving an atom of Si by 1.8 Å. Its bare levels are that slab's, and the work is measured against it.", "The method joins the film to the table's slab again only where under 0.5 J/m² of work is left, so this joined cell is the search's own, and may not be the lowest. A lower one would have a higher work, and could have another line-up and dipole.", "The comparison with measurements had each search's own bare slabs and joined cell, so it doesn't test a work that is found this way."]}, "run_times": ["structure search with the learned potential PET-MAD and D3 (225 atoms): 1,241 s on 16 vCPUs (AMD EPYC).", "r²SCAN+rVV10 potentials and edges of a bulk crystal in our DFT code (9 atoms): 8 s on 16 vCPUs (AMD EPYC).", "HSE06 band edges of a bulk crystal in our DFT code (9 atoms): 16 s on 16 vCPUs (AMD EPYC).", "r²SCAN+rVV10 relaxation of a slab in our DFT code, 5 runs (135 to 225 atoms): 462 to 3,615 s each on 16 vCPUs (Intel Xeon).", "r²SCAN+rVV10 single point of a slab in our DFT code, 3 runs (225 atoms): 234 to 261 s each on 60 vCPUs (Intel Xeon).", "r²SCAN+rVV10 single point of a slab in our DFT code, 2 runs (135 atoms): 68 to 186 s each on 16 vCPUs (AMD EPYC, Intel Xeon).", "r²SCAN+rVV10 relaxation of a slab in our DFT code, 2 runs (90 atoms): 585 to 996 s each on 16 vCPUs (Intel Xeon).", "r²SCAN+rVV10 single point of a slab in our DFT code, 2 runs (90 atoms): 184 to 322 s each on 16 vCPUs (AMD EPYC, Intel Xeon).", "r²SCAN+rVV10 single point of the table's slab in our DFT code (135 atoms): 127 s on 16 vCPUs (Intel Xeon).", "HSE06 band edges of SiO₂, at listed points and over the zone, in our DFT code (9 atoms): 8 s on 16 vCPUs (AMD EPYC)."]}